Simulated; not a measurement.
{"film": "amorphous Ga–Zn oxide (Ga:Zn = 1:1)", "defect": "an oxygen vacancy", "series": "Oxygen vacancies in amorphous Ga–Zn oxide (Ga:Zn = 1:1), from site to site", "method": "Plane-wave PAW DFT in our DFT code, at the one k-point (¼, ¼, ¼) and at the film's own fixed lattice. r²SCAN found the structures, with the middle of a smooth cutoff at 330 eV in the searches and then at 540 eV. HSE06, DD-PBE0 and HISS are single points at those structures, at 510 eV. DD-PBE0 has 1/ε∞ = 0.306 of exact exchange, by the film's calculated ε∞, and HISS is a double range-separated hybrid. An even number of electrons was relaxed without spin, and then tested for a lower magnetic state in r²SCAN, but in the hybrids only at saddles with a narrow gap. \"HSE06, relaxed\" is no single point, but has each structure converged again in HSE06. At each charge DFT relaxed starting structures about the site, and for a full shell that stayed there a learned potential proposed more. The lowest form at the site was taken, which needn't be the lowest in the cell. Where hops were searched, it then settled, step by step, into any lower minimum that it reaches with its electrons kept, either over less than 0.2 eV or, if that minimum is no hop away, by a way no higher than its lowest hop. Values are for the settled form unless they say otherwise. A vacancy lies at that O site of the perfect film which is left over when all O are matched to those by the least movement, so it can move while trapped electrons stay on some of the same metals. An ionised one often settles at another site, and its main level then includes that move. Annealing, which wasn't done, would let an ionised one find lower sites and the glass close up further about it, and so raise its levels. A hop moves an O or H by over 1.5 Å to another site, or changes what an H is bonded to. It keeps any trapped electrons at every minimum and saddle on its way, and in r²SCAN has a barrier back of at least 0.15 eV. Its barrier is r²SCAN's highest saddle over the start, with no zero-point energy or correction for images. Where it has several, those within 0.1 eV of that one were tested too, and some lower ones, as where its prefactor is large. Its rate adds the waiting time over any of them that lengthens the wait by a quarter or more in some method. An untested one may still be the slowest. A rate is along that one way, and counts no time in any minimum but the start. A hop's end may fall further. A single hop may be undone, so these aren't the activation energies of diffusion. Climbing-image nudged elastic bands (NEBs) ran towards the likeliest neighbouring minima. A saddle was sought at each hump, and any that converged was relaxed down both sides, until saddles, or NEBs with no hump, joined the two ends, or a few rounds had run. The lowest hops found are given, with each sort of end in turn. Rates are from harmonic transition-state theory with quantum modes and no thermal expansion, times Skodje and Truhlar's tunnelling factor for a parabolic barrier. A prefactor is one saddle's rate divided by exp(−barrier/kT), so it includes the zero-point energy, which the barrier leaves out. Every method's rate has r²SCAN's prefactor, in which any other mode within 15 cm⁻¹ of zero counts as 15. The modes are the whole cell's, at the lower cutoff. Structures and charges are r²SCAN's. In, Ga and Zn count as bonded to O within 2.65, 2.35 and 2.5 Å, and to H within 2.45, 2.2 and 2.25. A bond to O is broken or made if it passes that by 0.15 Å on both sides. Coordinates are in Å from the O, the vacant site, the H or the middle of two H.", "film's_making": "The film is modelled by 8 cubic, periodic and stoichiometric cells of 162 atoms, with no surface and no hydrogen of their own. A learned potential cooled each from a melt, at 10 K/ps from 1,900 to 700 K, at no pressure. r²SCAN relaxed the cells to zero pressure, though a cube keeps a shear stress of about 1 GPa, and aged them: it put a vacancy (neutral, and +2) or a proton at each O, or a hydride beside each metal atom, relaxed, undid that and relaxed again, and kept any form that was over 0.04 eV lower with no O–O or metal–metal bond. A wider search can still find lower ones. A sputtered or ALD film isn't made so, and its structure may differ.", "known_errors": "At 34 sites r²SCAN's search was repeated with twice the effort and another seed. Of their 50 lowest barriers, 37 stayed within 0.05 eV. The rest moved by a median of 24%, and three several-fold, mostly as the defect began in another form. At the full cutoff and with opposite finite differences, 12 hops' r²SCAN prefactors moved by 0.08 of a decade (root mean square; 20%), but the harmonic approximation itself wasn't tested. Converged again in cells eight times as large, in r²SCAN at the lower cutoff, 61 barriers moved by 0.10 eV (root mean square; 12% of their mean), and most where the defect rearranges the film widely. Nine more had saddles whose filled level lay over r²SCAN's conduction edge or within 0.3 eV of it, and at least four of those ionised. Even with their electrons kept at the defect, the nine fell by 25% on average (17% in HSE06 at those structures), and two by over 75%. At the same structures, 31 r²SCAN barriers differed in VASP by 0.05 eV (root mean square; 6%). Against the RPA at the same structures, 36 barriers of defects with H were on average 12% lower in r²SCAN, and 7 to 8% in HSE06 and DD-PBE0, while HISS's scattered by 12%. For 24 of bare vacancies, the root mean square difference was 5% in HSE06 and DD-PBE0, 10% in r²SCAN and 14% in HISS. ", "lab_check": "We found no measured barrier or rate that is known to be this defect's, so these values are unchecked. Models of films' anneals and transistors' drift that were built on like calculations have missed their tests against measurements.", "cell": {"atoms": "Ga36 Zn36 O90", "side_Å": 12.65, "film's_density_g/cm³": 5.17}, "site": "cell 8, site 161 (Ga3), an O that was chosen at random, apart from its cell's others, but its defect then led to a lower form of the cell, in which it needn't be a typical one", "charges": [{"charge": "+2", "start": {"vacant_O_site_in_the_perfect_film": {"its_metals_(and_how_many_O_each_has)": "Ga at 1.86 Å (4 O), Ga at 1.89 Å (4 O), Ga at 1.94 Å (4 O)", "Bader_charge_e": -1.31, "electron's_potential_energy_over_the_mean_at_O_eV": -0.76}}, "search": "12 relaxations at neighbouring places, 35 NEBs and 31 saddles", "hops": [{"hop": "the vacancy moves", "saddles_on_the_way": 2, "at_the_highest": "a rearrangement on the way", "film's_change": {"furthest_move": "O by 1.65 Å", "move_over_0.5_Å": "4 O, 3 Ga and 2 Zn", "bonds_broken": "2 Ga–O and 3 Zn–O", "bonds_made": "3 Ga–O and 4 Zn–O"}, "saddle": {"its_unstable_mode_moves_most": "Ga", "moving_O's_metals": "Ga at 1.77 Å (3 O), Ga at 1.86 Å (4 O), Zn at 1.92 Å (4 O)", "imaginary_wavenumber_cm⁻¹": 36}, "end": {"metals_about_the_emptied_site": "Ga2Zn"}, "end_over_the_start_eV": {"r²SCAN": -0.18, "HSE06": -0.19, "DD-PBE0": -0.24, "HISS": -0.32, "HSE06, relaxed": -0.19}, "barrier's_range_across_methods": {"eV": 0.23, "percent_of_their_mean": 102}, "zero-point_change_eV": 0.05, "other_saddles_that_slow_it": [{"over_r²SCAN's_highest_eV": {"r²SCAN": -0.04, "HSE06": -0.02, "DD-PBE0": -0.04, "HISS": -0.04}, "imaginary_wavenumber_cm⁻¹": 29, "zero-point_change_eV": 0.06, "prefactor_THz": {"100 °C": 0.8, "250 °C": 1.2, "400 °C": 1.4}}], "rates": {"100 °C": {"prefactor_THz": 1.4, "log10_of_the_rate_per_second": {"r²SCAN": 7.8, "HSE06": 8.4, "DD-PBE0": 9.3, "HISS": 10.8, "HSE06, relaxed": 8.4}, "range_in_decades": 3.1}, "250 °C": {"prefactor_THz": 2.1, "log10_of_the_rate_per_second": {"r²SCAN": 9.1, "HSE06": 9.5, "DD-PBE0": 10.2, "HSE06, relaxed": 9.5}, "range_in_decades": 1.1}, "400 °C": {"prefactor_THz": 2.4, "log10_of_the_rate_per_second": {"r²SCAN": 9.8, "HSE06": 10.1, "DD-PBE0": 10.6, "HSE06, relaxed": 10.1}, "range_in_decades": 0.8}}, "notes": ["No rate is given where the highest saddle counted, with its zero-point energy, is under 2kT, or where it would pass kT/h, as the theory then fails.", "Its rates count the other saddle given too, while the barrier and the prefactor beside them are those of r²SCAN's highest alone. A height over it is from single points at both saddles, as the search left them, with spin tested only at a narrow gap. Relaxed HSE06 takes HSE06's."]}, {"hop": "the vacancy moves", "saddles_on_the_way": 2, "at_the_highest": "a rearrangement on the way", "film's_change": {"furthest_move": "O by 1.77 Å", "move_over_0.5_Å": "6 O, 3 Zn and 3 Ga", "bonds_broken": "3 Ga–O and 5 Zn–O", "bonds_made": "2 Ga–O and 5 Zn–O"}, "saddle": {"its_unstable_mode_moves_most": "O", "moving_O's_metals": "Ga at 1.76 Å (3 O), Ga at 1.80 Å (4 O)", "atoms_within_3.5_Å_of_the_moving_O_xyz": "O 0.00 0.00 0.00; Ga 1.08 1.22 0.66; Ga -1.10 -1.43 -0.06; O -2.70 -0.73 -0.64; O 0.93 2.83 -0.18; Zn -2.79 1.23 -0.10; O -0.56 -2.72 -1.29; O 0.91 -0.38 3.15; O -1.80 -2.43 1.38; O 2.43 1.40 1.82; Ga 1.66 -0.33 -2.92; O -2.39 1.79 -1.82", "imaginary_wavenumber_cm⁻¹": 58}, "end": {"metals_about_the_emptied_site": "Ga2Zn"}, "end_over_the_start_eV": {"r²SCAN": 0.41, "HSE06": 0.49, "DD-PBE0": 0.46, "HISS": 0.38}, "barrier's_range_across_methods": {"eV": 0.07, "percent_of_their_mean": 5}, "zero-point_change_eV": 0.01, "rates": {"100 °C": {"prefactor_THz": 11.0, "log10_of_the_rate_per_second": {"r²SCAN": -5.2, "HSE06": -6.2, "DD-PBE0": -6.0, "HISS": -5.4, "HSE06, relaxed": -6.1}, "range_in_decades": 1.0}, "250 °C": {"prefactor_THz": 13.0, "log10_of_the_rate_per_second": {"r²SCAN": 0.1, "HSE06": -0.6, "DD-PBE0": -0.5, "HISS": -0.1, "HSE06, relaxed": -0.6}, "range_in_decades": 0.7}, "400 °C": {"prefactor_THz": 14.0, "log10_of_the_rate_per_second": {"r²SCAN": 3.1, "HSE06": 2.5, "DD-PBE0": 2.6, "HISS": 2.9, "HSE06, relaxed": 2.5}, "range_in_decades": 0.6}}, "notes": ["At the end, relaxing in HSE06 led to another structure, with a move of 1.0 Å, so that has no value."]}, {"hop": "the vacancy moves", "saddles_on_the_way": 5, "at_the_highest": "a rearrangement on the way", "film's_change": {"furthest_move": "O by 2.06 Å", "move_over_0.5_Å": "8 O, 3 Ga and 3 Zn", "bonds_broken": "4 Ga–O and 4 Zn–O", "bonds_made": "4 Ga–O and 6 Zn–O"}, "saddle": {"its_unstable_mode_moves_most": "Ga", "moving_O's_metals": "Ga at 1.81 Å (3 O), Ga at 1.92 Å (4 O), Zn at 1.95 Å (4 O)", "atoms_within_3.5_Å_of_the_moving_O_xyz": "O 0.00 0.00 0.00; Ga -0.93 -1.52 -0.30; Ga 1.52 -0.11 -1.16; Zn -0.96 1.70 0.13; O 0.69 -1.30 -2.39; O -2.36 -1.17 -1.27; O 2.81 -1.02 -0.29; O -0.20 -3.15 -0.24; O 2.06 1.76 1.66; O -1.60 1.98 1.97; O 0.16 3.19 -0.52; O 2.17 1.40 -2.04; O -2.48 1.96 -1.09; O 1.46 -1.92 2.34", "imaginary_wavenumber_cm⁻¹": 72}, "end": {"metals_about_the_emptied_site": "Ga2Zn"}, "end_over_the_start_eV": {"r²SCAN": -0.47, "HSE06": -0.45, "DD-PBE0": -0.46, "HISS": -0.49, "HSE06, relaxed": -0.45}, "barrier's_range_across_methods": {"eV": 0.09, "percent_of_their_mean": 4}, "zero-point_change_eV": 0.02, "rates": {"100 °C": {"prefactor_THz": 4.8, "log10_of_the_rate_per_second": {"r²SCAN": -14.5, "HSE06": -15.6, "DD-PBE0": -15.4, "HISS": -15.3, "HSE06, relaxed": -15.7}, "range_in_decades": 1.2}, "250 °C": {"prefactor_THz": 5.6, "log10_of_the_rate_per_second": {"r²SCAN": -6.6, "HSE06": -7.5, "DD-PBE0": -7.3, "HISS": -7.2, "HSE06, relaxed": -7.5}, "range_in_decades": 0.9}, "400 °C": {"prefactor_THz": 5.9, "log10_of_the_rate_per_second": {"r²SCAN": -2.3, "HSE06": -2.9, "DD-PBE0": -2.8, "HISS": -2.7, "HSE06, relaxed": -2.9}, "range_in_decades": 0.7}}}]}, {"charge": "0", "start": {"vacant_O_site_in_the_perfect_film": {"its_metals_(and_how_many_O_each_has)": "Ga at 1.86 Å (4 O), Ga at 1.89 Å (4 O), Ga at 1.94 Å (4 O)", "Bader_charge_e": -1.31, "electron's_potential_energy_over_the_mean_at_O_eV": -0.76}, "trapped_electrons": {"of_the_highest_filled_level": "Ga with 3 O has 23% (and gains 0.74 e), Ga with 3 O has 15% (and gains 0.48 e)", "closest_of_those_metals": "Ga–Ga at 2.54 Å, against 3.33 in the perfect film"}}, "search": "13 relaxations at neighbouring places, 31 NEBs and 27 saddles", "ionising": "It can give electrons to the conduction band. In r²SCAN the lowest such way found has its top 2.03 eV over the start. That is only an upper bound, and has no rate, since the band lies well over its true edge at this k-point.", "hops": [{"hop": "the vacancy moves", "saddles_on_the_way": 1, "film's_change": {"furthest_move": "O by 1.63 Å", "move_over_0.5_Å": "4 O, 1 Ga and 2 Zn", "bonds_broken": "1 Ga–O and 3 Zn–O", "bonds_made": "1 Ga–O and 1 Zn–O"}, "saddle": {"its_unstable_mode_moves_most": "O", "moving_O's_metals": "Ga at 1.84 Å (3 O), Ga at 1.88 Å (4 O), Zn at 2.41 Å (4 O)", "atoms_within_3.5_Å_of_the_moving_O_xyz": "O 0.00 0.00 0.00; Ga 1.25 1.17 0.67; Ga -0.92 -1.64 0.06; Zn -2.19 0.99 0.02; Ga 1.39 -0.48 -1.95; O -2.55 -0.95 -0.51; O 1.08 2.80 -0.15; O -0.33 -2.85 -1.21; O -2.16 1.65 -1.74; O 0.10 -0.40 -3.27; O -1.54 -2.62 1.51; O 2.58 1.30 1.87", "imaginary_wavenumber_cm⁻¹": 289}, "end": {"trapped_electrons": {"of_the_highest_filled_level": "Ga with 3 O has 27% (and gains 0.80 e), Zn with 3 O has 20% (and gains 0.37 e)", "closest_of_those_metals": "Ga–Zn at 2.50 Å, against 3.33 in the perfect film"}, "metals_about_the_emptied_site": "Ga2Zn"}, "end_over_the_start_eV": {"r²SCAN": -0.02, "HSE06": 0.07, "DD-PBE0": 0.15, "HISS": 0.23}, "barrier's_range_across_methods": {"eV": 0.94, "percent_of_their_mean": 43}, "zero-point_change_eV": -0.1, "rates": {"100 °C": {"prefactor_THz": 23000.0, "log10_of_the_rate_per_second": {"DD-PBE0": -15.6}}, "250 °C": {"prefactor_THz": 16000.0, "log10_of_the_rate_per_second": {"DD-PBE0": -6.6}}, "400 °C": {"prefactor_THz": 14000.0, "log10_of_the_rate_per_second": {"DD-PBE0": -1.6}}}, "notes": ["At the saddle, in r²SCAN, HSE06, HISS and relaxed HSE06, the highest filled level lies over the conduction edge or within 0.3 eV of it, so in a larger cell the band may take its electrons.", "At the end, relaxing in HSE06 led to another structure, with a move of 1.0 Å, so that has no value.", "Its prefactor is unusually large, as the modes are much softer at the saddle. The harmonic rate may be too high."]}]}], "note_on_the_runs": "A run of rough relaxations has up to four, with the time of all and the steps of the longest.", "run_times": ["rough r²SCAN relaxations of a search, in our DFT code, 20 runs (161 atoms): 52 to 2,201 s each on 4 vCPUs (AMD EPYC, Intel Xeon).", "rough r²SCAN bands, with their saddles and descents, in our DFT code, 98 runs (161 atoms): 144 to 6,929 s each on 4 vCPUs (AMD EPYC, Intel Xeon).", "rough r²SCAN bands, with their saddles and descents, in our DFT code, 29 runs (161 atoms): 10 to 67 s each on one H100.", "rough r²SCAN bands, with their saddles and descents, in our DFT code, 41 runs (161 atoms): 112 to 4,283 s each on 8 vCPUs (AMD EPYC, AMD EPYC 9755, Intel Xeon).", "r²SCAN saddle search and single point, in our DFT code (161 atoms): 292 s on 8 vCPUs (AMD EPYC).", "single points in HSE06, DD-PBE0, HISS, with the search for lower states, in our DFT code, 8 runs (161 atoms): 36 to 106 s each on one H100.", "HSE06 saddle search and single point, in our DFT code, 4 runs (161 atoms): 24 to 36 s each on one H100.", "r²SCAN relaxation and single point, in our DFT code, 4 runs (161 atoms): 13 to 17 s each on one H100.", "HSE06 relaxation and single point, in our DFT code, 4 runs (161 atoms): 22 to 28 s each on one H100.", "the whole cell's rough r²SCAN force constants, by finite differences, in our DFT code, 7 runs (161 atoms): 147 to 173 s each on one H100.", "r²SCAN saddle search and single point, in our DFT code, 4 runs (161 atoms): 13 to 15 s each on one H100.", "single points in r²SCAN, HSE06, DD-PBE0, HISS, with the search for lower states, in our DFT code, 2 runs (161 atoms): 41 s each on one H100."]}